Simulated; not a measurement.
{"title": "Ordered monolayers of R–CH=CH₂ (R = 1H,1H,2H,2H-perfluorohexyl) on Ge(100)-(2×1), with one H on each dimer atom", "method": "Plane-wave PAW DFT in VASP 6.6.1, at 0 K with no vibrations. rev-vdW-DF2 relaxed the structures, and r²SCAN+rVV10, optB88-vdW and BEEF-vdW are single points on those. The three vdW-DFs use VASP's recommended PAW datasets at 500 eV, and r²SCAN+rVV10 harder ones at 600 eV. The single points have real-space projectors, a dipole correction and on a metal a finer mesh of k-points than the relaxations. Smearing is Gaussian, of 0.15 eV on a metal and otherwise 0.03, and energies are extrapolated to none. At each density, rigid molecules with extended chains were packed from random starts, the learned potential PET-MAD-S with D3 relaxed and varied the best of those, and DFT relaxed the lowest few. The free molecule is the lowest of up to four conformers, with its chain extended.", "known_errors": "This kind of calculation missed our marks against measured monolayers, each of which was compared at its measured density, or else at the one with the lowest energy per molecule. For 33 layers the change of work function was off by 0.5 to 0.6 eV (69 to 87%, by the functional), mostly too negative, which is about as poor as guessing one value. Only 8 of those were measured from a clean face, and there rev-vdW-DF2 was off by 0.4 eV (56%). The tilts of 22 were off by 23° (109%), mostly too large. The thicknesses of 13 were off by 18%, and the densities of 18 by 19%, both mostly too small. The energies are unchecked. A second, harder search of 55 random layers found a packing over 0.1 eV lower for 3 of them, by up to 0.3 eV (16%). It moved their changes of work function, which depend strongly on the packing, by about 0.14 eV (12%) on average, and by up to 1.6 eV. Finer k-points moved 16 layers' energies by at most 0.02 eV (0.3% on average). The layer is a perfect crystal with at most three molecules in its cell, on a flat face. So small a cell can space the heads unevenly, which overstates a layer's crowding. A real layer has disordered chains, domains and pinholes, and may rebuild the face, as thiolates do on Cu, Ag and Au by binding adatoms. The search started from the stated form of the head, with acidic protons free to move, so another form may be lower. No barrier to forming the layer, or to its falling apart, was calculated. The energies leave out the entropy that a gas loses on binding, and any solvent, so they don't by themselves say which density forms. ", "face": {"name": "Ge(100)-(2×1), with one H on each dimer atom", "made": "The slab was cut from the bulk crystal, with 7 atomic layers and an H-capped back. The lowest 2 layers and their H are held. It keeps the lattice constants of r²SCAN+rVV10, and was relaxed again in each layer's own cell."}, "molecule": {"formula": "C₈H₇F₉", "smiles": "C=CCCC(F)(F)C(F)(F)C(F)(F)C(F)(F)F", "R": "1H,1H,2H,2H-perfluorohexyl"}, "equation": "Ge–H* + R–CH=CH₂ → Ge–CH₂CH₂R*", "notation": "* marks what is on the face, and a negative energy is downhill from the clean face and the gas. A tilt is from the face's normal, and the thickness runs from the clean face's highest atom to each molecule's highest, both other than H, and is averaged over the cell's molecules. The change of work function is that of the vacuum level over the face, against that under the slab. It leaves out band bending.", "layers": [{"molecules_per_nm²": 3.13, "area_per_molecule_Å²": 32.0, "molecules_in_the_cell": 2, "k_points": "2×2", "energy_of_the_equation_per_molecule_eV": {"rev-vdW-DF2": -1.76, "r²SCAN+rVV10": -1.95, "optB88-vdW": -2.06, "BEEF-vdW": -1.63}, "energy_per_area_in_rev-vdW-DF2_eV_per_nm²": -5.5, "change_of_work_function_eV": {"rev-vdW-DF2": 0.07, "r²SCAN+rVV10": 0.09, "optB88-vdW": 0.07, "BEEF-vdW": 0.06}, "tilt_of_each_tail_degrees": [41, 43], "thickness_Å": 9.1, "gauche_bonds_within_the_cell's_tails": 0, "each_molecule's_bonds_to_the_face_Å": ["C–Ge 2.00", "C–Ge 2.01"], "packings_relaxed_with_the_potential": 80, "DFT's_other_packings_above_it_eV_per_molecule": [0.03, 0.11]}], "structure_of_one_layer": {"molecules_per_nm²": 3.13, "cell_Å": [[5.657, -5.657, 0.0], [5.657, 5.657, 0.0], [0.0, 0.0, 42.0]], "atoms_Å": ["Ge 2.83 0.00 1.94 held", "H 1.98 -0.85 1.01 held", "H 3.68 0.85 1.01 held", "Ge 8.49 0.00 1.94 held", "H 7.64 -0.85 1.00 held", "H 9.33 0.85 1.00 held", "Ge 4.24 -1.41 3.35 held", "Ge 4.24 4.24 3.35 held", "Ge 5.68 -0.02 4.79", "Ge 5.64 -5.64 4.80", "Ge 7.06 -1.40 6.32", "Ge 1.40 -1.42 6.18", "Ge 8.48 0.00 7.82", "Ge 2.84 -0.02 7.58", "Ge 4.30 4.17 9.19", "Ge 4.16 -1.36 9.19", "Ge 0.54 -0.47 10.39", "H 5.84 5.61 11.85", "Ge 5.16 0.52 10.42", "H 5.59 0.11 11.86", "Ge 5.66 2.83 1.94 held", "H 4.81 1.98 1.01 held", "H 6.51 3.68 1.01 held", "Ge 5.66 -2.83 1.94 held", "H 4.81 -3.67 1.00 held", "H 6.50 -1.98 1.00 held", "Ge 7.07 1.41 3.35 held", "Ge 1.41 1.41 3.35 held", "Ge 2.85 -2.85 4.80", "Ge 8.46 -2.81 4.80", "Ge 4.25 -4.25 6.33", "Ge 4.25 1.41 6.17", "Ge 5.66 -2.82 7.82", "Ge 5.64 2.84 7.59", "Ge 1.55 1.38 9.12", "Ge 7.01 1.52 9.14", "Ge 3.38 2.29 10.53", "Ge 7.92 3.38 10.51", "C 2.72 2.46 12.41", "C 3.74 2.39 13.55", "C 4.39 3.74 13.88", "C 5.22 3.64 15.16", "C 5.82 4.96 15.59", "F 4.86 5.96 15.63", "F 6.79 5.39 14.68", "C 6.49 4.90 17.00", "F 5.56 4.43 17.89", "F 7.52 3.99 16.92", "C 7.07 6.23 17.58", "F 8.00 6.72 16.72", "F 6.05 7.13 17.71", "C 7.76 6.12 18.98", "F 8.81 5.27 18.95", "F 8.21 7.35 19.32", "F 6.88 5.71 19.92", "H 2.02 1.61 12.48", "H 2.11 3.38 12.47", "H 4.52 1.64 13.34", "H 3.21 2.04 14.46", "H 3.61 4.50 14.00", "H 5.03 4.07 13.04", "H 4.58 3.28 15.99", "H 6.05 2.92 15.05", "C 7.97 2.84 12.45", "C 9.13 1.95 12.89", "C 10.41 2.71 13.22", "C 10.25 3.61 14.45", "C 11.57 4.12 14.97", "F 12.22 4.91 14.02", "F 12.42 3.07 15.25", "C 11.46 4.99 16.26", "F 10.59 6.03 15.99", "F 10.91 4.22 17.25", "C 12.78 5.62 16.80", "F 13.76 4.67 16.86", "F 13.18 6.61 15.94", "C 12.68 6.26 18.23", "F 12.52 5.31 19.17", "F 13.82 6.93 18.48", "F 11.64 7.12 18.29", "H 7.00 2.31 12.56", "H 7.90 3.76 13.04", "H 9.34 1.19 12.11", "H 8.82 1.38 13.79", "H 10.74 3.31 12.35", "H 11.21 1.97 13.42", "H 9.61 4.48 14.24", "H 9.78 3.04 15.28"]}, "run_times": ["rev-vdW-DF2 relaxation of a molecule in VASP, with the learned potential PET-MAD-S choosing the steps, 2 runs (24 atoms): 539 to 741 s each on 32 vCPUs (AMD EPYC).", "single points of a molecule in VASP, in rev-vdW-DF2, optB88-vdW, BEEF-vdW (24 atoms): 1,073 s on 32 vCPUs (AMD EPYC).", "single points of a molecule in VASP, in r²SCAN+rVV10 (24 atoms): 331 s on 32 vCPUs (AMD EPYC).", "search over packings with the learned potential PET-MAD-S and D3 (88 atoms): 663 s on 32 vCPUs (AMD EPYC).", "rev-vdW-DF2 relaxation in VASP, with the learned potential PET-MAD-S choosing the steps, 3 runs (88 atoms): 904 to 1,307 s each on 32 vCPUs (AMD EPYC, Intel Xeon).", "rev-vdW-DF2 relaxation in VASP, with the learned potential PET-MAD-S choosing the steps, 3 runs (40 atoms): 794 to 1,082 s each on 16 vCPUs (AMD EPYC).", "single points in VASP, in rev-vdW-DF2, optB88-vdW, BEEF-vdW (88 atoms): 1,253 s on 32 vCPUs (AMD EPYC).", "single points in VASP, in r²SCAN+rVV10, 2 runs (40 to 88 atoms): 674 to 883 s each on 32 vCPUs (AMD EPYC, Intel Xeon).", "single points in VASP, in rev-vdW-DF2, with spin (88 atoms): 857 s on 32 vCPUs (AMD EPYC).", "single points in VASP, in rev-vdW-DF2, optB88-vdW, BEEF-vdW (40 atoms): 2,594 s on 16 vCPUs (AMD EPYC)."]}